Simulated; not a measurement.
{"series": "Thermal ALD from Ru(dmbd)(CO)3 and O2 and then H2", "what_changes": "the film or its face", "about": "These values are gathered from the members' own records, and the series may have further members that aren't given here. A pair of members is compared in the methods that have both. The methods disagree on it if two put it in opposite orders, each by more than any stated margin, and it's otherwise too close to tell if one is within that margin. Signs are counted likewise. A percentage is null where the mean size is within the margin. Agreement between methods doesn't show that they're right.", "quantities": [{"quantity": "the lowest temperature at which the film grows, limited or not, in K", "methods_and_checks": ["Our own mean-field simulations of thermal ALD on one face of the film, every 25 °C from 50 to 650 °C, with rate constants from plane-wave DFT: rev-vdW-DF2's structures and vibrations, and each functional's single points. Doses are 10 Pa of the precursor for 2 s and 100 Pa of each co-reactant for 10 s. optB88-vdW is close kin to rev-vdW-DF2, and RPBE has no dispersion, which can give a molecule a false barrier to landing. The model has only the film's own surface and buries free carbon only where a quantity says so, so it can miss the decomposition that ends a real window. It assumes that by-products never return, so that an uphill cycle can run, that a dose of Si or B limits itself, and that just one layer of a compound film can react in a cycle, and mixes freely. It also assumes that H and a co-reactant's own species don't crowd the precursor's, though in DFT's layers they do. Many windows rest on that, so a note gives rev-vdW-DF2's value with shared crowding where it differs. Each cycle has its own list of steps, whose choice can change a carbon-bearing precursor's growth hundreds of times, and decide whether there is any. A full layer can jam, since a step's products need their whole size in it, which can give a false lack of growth. Growth can be very sensitive to those sizes: making one residue 7% smaller cut one cycle's a hundredfold, and giving fragments that differ only in H their own sizes, in place of one, moved some onsets by over 200 K, in several functionals alike. Growth counts as the film's where it's near its composition, the precursor doesn't go on depositing with its residues, and no one foreign solid stays favoured, with over one atom a nm² of its foreign elements on the face, through all the doses (in unlimited growth, the precursor's) of the last cycle, or of most of the last ones where they swing. One usually is after some dose, so a real film may be impure. Growth doesn't count as self-limited where a longer dose of the precursor, or of a co-reactant with Al or Zn, was found to raise the deposit steeply, to several layers. All four functionals put every checked deposition from a halide, a carbonyl or RuO4 too far uphill, by about half of its enthalpy's mean size, so a lack of growth, or etching, may be false even where they agree. This model missed our pass mark against published processes (70% of each outcome right, and temperatures within 50 K, better than guessing their median and 75% in order). So did an earlier version, whose cases guided its changes. It ran at its own doses, on flat faces, and is fitted to no case, but wasn't built blind to any. Growth counted, self-limited or not, at any temperature that the paper tried, unless one foreign solid stayed favoured. The figures are rev-vdW-DF2's. Its new cases are too few for a pass. Of 6 processes that grew the metal, it grew it in 3, but all of those are just old cases with one more dose. In 6 that grew an oxide or a nitride, it grew no metal, but nothing else either. For 7 precursors, its temperatures of decomposition were a mean 219 K from the published ones (42% of the absolute temperature; +162 K with its sign), or 120 K (23%; +40 K) if their carbon can become graphite, against 85 K for guessing their median. Many of the published ones are only upper bounds, and one is disputed. On the old cases, which are no test of the changes, it grew the metal in 19 of the 24 that did (RPBE in 4, and rev-vdW-DF2 in 2 if every adsorbate crowds every other), and wrongly in 3 of the 11 that didn't. It was off by 78 K (16%; +58 K) in 18 lowest reported temperatures of growth, against 47 K for guessing, and by 267 K (50%; +255 K) in 8 of decomposition, or 126 K (24%; +37 K) with graphite, against 86 K. Temperatures outside 50 to 650 °C count as those ends, and without graphite 9 of the 15 precursors didn't decompose below 650 °C. Most of the processes that grew the metal burn the ligands of Ru, Rh or Ir, and none confirms the model's growth from a chloride, or of a silicide or an aluminide. The model also missed our pass mark on published processes for Co, Cu, Ni, Pt, W and four nitrides, with no silicide or aluminide among them. They were listed beforehand, but the model was then changed after runs on closely related cycles, and a few weren't calculated. In rev-vdW-DF2 it grew the metal in 13 of 15 that did (7 if every adsorbate crowds every other, and 4 in RPBE), though two of those were only a Cu precursor's own decomposition. The count stayed at 13 until more of nitrogen's steps were added, which made it 14, but that came after these results had been seen, so the gain is no test. It grew the metal in just 2 of 12 more that had been set aside as poorer tests. It grew a conducting nitride in 2 of 10 that did, and only from 450 °C. Of 28 that gave an oxide, another nitride or nothing, it wrongly grew the conductor in 11 (4 with that crowding), and nothing in 14. With O₂ or O₃ as the only co-reactant, all 12 processes of Co, Cu, Ni and W really gave oxides, but it gave the metal in 7. It was off by a mean 122 K (23% of the absolute temperature; +89 K with its sign) in 11 lowest reported temperatures of growth, most of all on the nitrides, against 79 K for guessing their median. In 11 temperatures of decomposition, many only bounds and none on Cu or Ni, it was off by 264 K (51%; +264 K), or 135 K (26%; +84 K) with graphite, against 66 K. Those figures count as 650 °C the 2 that didn't grow below that, and the 7 that didn't decompose (1 with graphite)."], "members": [{"member": "Ru(0001)", "note": "With shared crowding, none. At 300 °C rev-vdW-DF2 favours solid C after Ru(dmbd)(CO)3, by 0.78 eV an atom; and RuO2 after O2, by 0.68 eV an atom. The model keeps such atoms on top, for another dose to remove, so a real film may be less pure, or that solid. The precursor's carbon has no sink in the model's main runs, so any that stays shuts the face, and limits the growth by assumption. A lack of deposition by the precursor alone, or a window's upper end, is therefore no sign that it's stable. In the other limit, if its carbon can also become graphite with no barrier, which may be too easy, the precursor alone first goes on depositing at 275 °C in rev-vdW-DF2. Only bare C atoms and chains become graphite, so any other fragments can jam the face, and delay that by over 100 K. RuO2 leaves as fast as its vapour pressure in the model allows at 500 °C in RPBE. That rate is an upper bound, and the pressure can be several powers of ten off, so any etching, onset or end of growth there is unsure.", "rev-vdW-DF2": 448.0, "r²SCAN+rVV10": 473.0, "optB88-vdW": 473.0, "RPBE": 448.0}, {"member": "Ru(10-11)", "note": "Perhaps lower in rev-vdW-DF2. With shared crowding, 648 K. At 225 °C rev-vdW-DF2 favours solid C after Ru(dmbd)(CO)3, by 0.75 eV an atom; and RuO2 after O2, by 0.74 eV an atom. The model keeps such atoms on top, for another dose to remove, so a real film may be less pure, or that solid. As the precursor lands, a ligand already lets go of much of its hold on the metal, so its binding includes that, and its first barriers aren't those of the whole molecule. Whether a search finds such a form is partly chance, and can make similar precursors' binding differ by over 2 eV. The precursor's carbon has no sink in the model's main runs, so any that stays shuts the face, and limits the growth by assumption. A lack of deposition by the precursor alone, or a window's upper end, is therefore no sign that it's stable. In the other limit, if its carbon can also become graphite with no barrier, which may be too easy, the precursor alone first goes on depositing at 275 °C in rev-vdW-DF2. Only bare C atoms and chains become graphite, so any other fragments can jam the face, and delay that by over 100 K. RuO3 leaves as fast as its vapour pressure in the model allows at 625 to 650 °C in r²SCAN+rVV10. That rate is an upper bound, and the pressure can be several powers of ten off, so any etching, onset or end of growth there is unsure. At 150 to 200 °C in rev-vdW-DF2; 175 to 225 °C in r²SCAN+rVV10; 75 and 150 to 225 °C in optB88-vdW; 100 °C in RPBE the cycles don't settle, but swing, and their mean is given. Such swings need the model's uniform layer, and may not be real. Near or below the simulated amounts of O*, DFT's layers rebuild the face or react, so their saturation is unsure, and a real face may go on reacting.", "rev-vdW-DF2": 323.0, "r²SCAN+rVV10": 348.0, "optB88-vdW": 348.0, "RPBE": 348.0}, {"member": "Ru(10-15)", "note": "Perhaps lower in RPBE. With shared crowding, 523 K. At 275 °C rev-vdW-DF2 favours solid C after Ru(dmbd)(CO)3, by 0.85 eV an atom; and RuO2 after O2, by 0.70 eV an atom. The model keeps such atoms on top, for another dose to remove, so a real film may be less pure, or that solid. In the model all sites are alike, and each fragment and top has the best place that was found, so on this face every site can act as the step's edge, and the terraces have no paths of their own. As the precursor lands, a ligand already lets go of much of its hold on the metal, so its binding includes that, and its first barriers aren't those of the whole molecule. Whether a search finds such a form is partly chance, and can make similar precursors' binding differ by over 2 eV. The precursor's carbon has no sink in the model's main runs, so any that stays shuts the face, and limits the growth by assumption. A lack of deposition by the precursor alone, or a window's upper end, is therefore no sign that it's stable. In the other limit, if its carbon can also become graphite with no barrier, which may be too easy, the precursor alone first goes on depositing at 200 °C in rev-vdW-DF2. Only bare C atoms and chains become graphite, so any other fragments can jam the face, and delay that by over 100 K. RuO2 or RuO3 leaves as fast as its vapour pressure in the model allows at 550 to 650 °C in rev-vdW-DF2; 600 to 650 °C in r²SCAN+rVV10; 525 to 650 °C in optB88-vdW; 400 to 575 °C in RPBE. That rate is an upper bound, and the pressure can be several powers of ten off, so any etching, onset or end of growth there is unsure. At 150 °C in rev-vdW-DF2; 175 °C in optB88-vdW the cycles don't settle, but swing, and their mean is given. Such swings need the model's uniform layer, and may not be real. Up to 400 °C the film is etched as RuO4 in only some functionals (275 to 400 °C in RPBE), so that may be their error.", "rev-vdW-DF2": 373.0, "r²SCAN+rVV10": 398.0, "optB88-vdW": 398.0, "RPBE": 323.0}], "agreement": {"margin": 25.0, "all methods but RPBE": {"on_each_member's_sign": {"agree": 3, "disagree": 0}, "on_each_pair's_order": {"agree": 3, "disagree": 0}}, "all methods": {"on_each_member's_sign": {"agree": 3, "disagree": 0}, "on_each_pair's_order": {"agree": 2, "disagree": 0, "too_close_to_tell": 1}}, "r²SCAN+rVV10 against rev-vdW-DF2": {"on_each_member's_sign": {"agree": 3, "disagree": 0}, "on_each_pair's_order": {"agree": 3, "disagree": 0}, "mean_difference": 25.0, "mean_absolute_difference_as_percent_of_the_mean_size": 6.6, "mean_absolute_difference_in_changes_between_members_as_percent_of_their_mean_size": 0.0}, "optB88-vdW against rev-vdW-DF2": {"on_each_member's_sign": {"agree": 3, "disagree": 0}, "on_each_pair's_order": {"agree": 3, "disagree": 0}, "mean_difference": 25.0, "mean_absolute_difference_as_percent_of_the_mean_size": 6.6, "mean_absolute_difference_in_changes_between_members_as_percent_of_their_mean_size": 0.0}, "RPBE against rev-vdW-DF2": {"on_each_member's_sign": {"agree": 3, "disagree": 0}, "on_each_pair's_order": {"agree": 2, "disagree": 0, "too_close_to_tell": 1}, "mean_difference": -8.33, "mean_absolute_difference_as_percent_of_the_mean_size": 6.6, "mean_absolute_difference_in_changes_between_members_as_percent_of_their_mean_size": 60.0}}}, {"quantity": "the lowest temperature at which one dose of the precursor by itself leaves a C atom a nm² in broken ligands, in K", "methods_and_checks": ["Our own mean-field simulations of thermal ALD on one face of the film, every 25 °C from 50 to 650 °C, with rate constants from plane-wave DFT: rev-vdW-DF2's structures and vibrations, and each functional's single points. Doses are 10 Pa of the precursor for 2 s and 100 Pa of each co-reactant for 10 s. optB88-vdW is close kin to rev-vdW-DF2, and RPBE has no dispersion, which can give a molecule a false barrier to landing. The model has only the film's own surface and buries free carbon only where a quantity says so, so it can miss the decomposition that ends a real window. It assumes that by-products never return, so that an uphill cycle can run, that a dose of Si or B limits itself, and that just one layer of a compound film can react in a cycle, and mixes freely. It also assumes that H and a co-reactant's own species don't crowd the precursor's, though in DFT's layers they do. Many windows rest on that, so a note gives rev-vdW-DF2's value with shared crowding where it differs. Each cycle has its own list of steps, whose choice can change a carbon-bearing precursor's growth hundreds of times, and decide whether there is any. A full layer can jam, since a step's products need their whole size in it, which can give a false lack of growth. Growth can be very sensitive to those sizes: making one residue 7% smaller cut one cycle's a hundredfold, and giving fragments that differ only in H their own sizes, in place of one, moved some onsets by over 200 K, in several functionals alike. Growth counts as the film's where it's near its composition, the precursor doesn't go on depositing with its residues, and no one foreign solid stays favoured, with over one atom a nm² of its foreign elements on the face, through all the doses (in unlimited growth, the precursor's) of the last cycle, or of most of the last ones where they swing. One usually is after some dose, so a real film may be impure. Growth doesn't count as self-limited where a longer dose of the precursor, or of a co-reactant with Al or Zn, was found to raise the deposit steeply, to several layers. All four functionals put every checked deposition from a halide, a carbonyl or RuO4 too far uphill, by about half of its enthalpy's mean size, so a lack of growth, or etching, may be false even where they agree. This model missed our pass mark against published processes (70% of each outcome right, and temperatures within 50 K, better than guessing their median and 75% in order). So did an earlier version, whose cases guided its changes. It ran at its own doses, on flat faces, and is fitted to no case, but wasn't built blind to any. Growth counted, self-limited or not, at any temperature that the paper tried, unless one foreign solid stayed favoured. The figures are rev-vdW-DF2's. Its new cases are too few for a pass. Of 6 processes that grew the metal, it grew it in 3, but all of those are just old cases with one more dose. In 6 that grew an oxide or a nitride, it grew no metal, but nothing else either. For 7 precursors, its temperatures of decomposition were a mean 219 K from the published ones (42% of the absolute temperature; +162 K with its sign), or 120 K (23%; +40 K) if their carbon can become graphite, against 85 K for guessing their median. Many of the published ones are only upper bounds, and one is disputed. On the old cases, which are no test of the changes, it grew the metal in 19 of the 24 that did (RPBE in 4, and rev-vdW-DF2 in 2 if every adsorbate crowds every other), and wrongly in 3 of the 11 that didn't. It was off by 78 K (16%; +58 K) in 18 lowest reported temperatures of growth, against 47 K for guessing, and by 267 K (50%; +255 K) in 8 of decomposition, or 126 K (24%; +37 K) with graphite, against 86 K. Temperatures outside 50 to 650 °C count as those ends, and without graphite 9 of the 15 precursors didn't decompose below 650 °C. Most of the processes that grew the metal burn the ligands of Ru, Rh or Ir, and none confirms the model's growth from a chloride, or of a silicide or an aluminide. The model also missed our pass mark on published processes for Co, Cu, Ni, Pt, W and four nitrides, with no silicide or aluminide among them. They were listed beforehand, but the model was then changed after runs on closely related cycles, and a few weren't calculated. In rev-vdW-DF2 it grew the metal in 13 of 15 that did (7 if every adsorbate crowds every other, and 4 in RPBE), though two of those were only a Cu precursor's own decomposition. The count stayed at 13 until more of nitrogen's steps were added, which made it 14, but that came after these results had been seen, so the gain is no test. It grew the metal in just 2 of 12 more that had been set aside as poorer tests. It grew a conducting nitride in 2 of 10 that did, and only from 450 °C. Of 28 that gave an oxide, another nitride or nothing, it wrongly grew the conductor in 11 (4 with that crowding), and nothing in 14. With O₂ or O₃ as the only co-reactant, all 12 processes of Co, Cu, Ni and W really gave oxides, but it gave the metal in 7. It was off by a mean 122 K (23% of the absolute temperature; +89 K with its sign) in 11 lowest reported temperatures of growth, most of all on the nitrides, against 79 K for guessing their median. In 11 temperatures of decomposition, many only bounds and none on Cu or Ni, it was off by 264 K (51%; +264 K), or 135 K (26%; +84 K) with graphite, against 66 K. Those figures count as 650 °C the 2 that didn't grow below that, and the 7 that didn't decompose (1 with graphite)."], "members": [{"member": "Ru(0001)", "note": "Perhaps lower in rev-vdW-DF2, r²SCAN+rVV10, optB88-vdW and RPBE. The precursor's carbon has no sink in the model's main runs, so any that stays shuts the face, and limits the growth by assumption. A lack of deposition by the precursor alone, or a window's upper end, is therefore no sign that it's stable. In the other limit, if its carbon can also become graphite with no barrier, which may be too easy, the precursor alone first goes on depositing at 275 °C in rev-vdW-DF2. Only bare C atoms and chains become graphite, so any other fragments can jam the face, and delay that by over 100 K.", "rev-vdW-DF2": 323.0, "r²SCAN+rVV10": 323.0, "optB88-vdW": 323.0, "RPBE": 323.0}, {"member": "Ru(10-11)", "note": "Perhaps lower in rev-vdW-DF2, r²SCAN+rVV10, optB88-vdW and RPBE. As the precursor lands, a ligand already lets go of much of its hold on the metal, so its binding includes that, and its first barriers aren't those of the whole molecule. Whether a search finds such a form is partly chance, and can make similar precursors' binding differ by over 2 eV. The precursor's carbon has no sink in the model's main runs, so any that stays shuts the face, and limits the growth by assumption. A lack of deposition by the precursor alone, or a window's upper end, is therefore no sign that it's stable. In the other limit, if its carbon can also become graphite with no barrier, which may be too easy, the precursor alone first goes on depositing at 275 °C in rev-vdW-DF2. Only bare C atoms and chains become graphite, so any other fragments can jam the face, and delay that by over 100 K. Near or below the simulated amounts of O*, DFT's layers rebuild the face or react, so their saturation is unsure, and a real face may go on reacting.", "rev-vdW-DF2": 323.0, "r²SCAN+rVV10": 323.0, "optB88-vdW": 323.0, "RPBE": 323.0}, {"member": "Ru(10-15)", "note": "Perhaps lower in rev-vdW-DF2, r²SCAN+rVV10, optB88-vdW and RPBE. In the model all sites are alike, and each fragment and top has the best place that was found, so on this face every site can act as the step's edge, and the terraces have no paths of their own. As the precursor lands, a ligand already lets go of much of its hold on the metal, so its binding includes that, and its first barriers aren't those of the whole molecule. Whether a search finds such a form is partly chance, and can make similar precursors' binding differ by over 2 eV. The precursor's carbon has no sink in the model's main runs, so any that stays shuts the face, and limits the growth by assumption. A lack of deposition by the precursor alone, or a window's upper end, is therefore no sign that it's stable. In the other limit, if its carbon can also become graphite with no barrier, which may be too easy, the precursor alone first goes on depositing at 200 °C in rev-vdW-DF2. Only bare C atoms and chains become graphite, so any other fragments can jam the face, and delay that by over 100 K.", "rev-vdW-DF2": 323.0, "r²SCAN+rVV10": 323.0, "optB88-vdW": 323.0, "RPBE": 323.0}], "agreement": {"margin": 25.0, "all methods but RPBE": {"on_each_member's_sign": {"agree": 3, "disagree": 0}, "on_each_pair's_order": {"agree": 0, "disagree": 0, "too_close_to_tell": 3}}, "all methods": {"on_each_member's_sign": {"agree": 3, "disagree": 0}, "on_each_pair's_order": {"agree": 0, "disagree": 0, "too_close_to_tell": 3}}, "r²SCAN+rVV10 against rev-vdW-DF2": {"on_each_member's_sign": {"agree": 3, "disagree": 0}, "on_each_pair's_order": {"agree": 0, "disagree": 0, "too_close_to_tell": 3}, "mean_difference": 0.0, "mean_absolute_difference_as_percent_of_the_mean_size": 0.0, "mean_absolute_difference_in_changes_between_members_as_percent_of_their_mean_size": null}, "optB88-vdW against rev-vdW-DF2": {"on_each_member's_sign": {"agree": 3, "disagree": 0}, "on_each_pair's_order": {"agree": 0, "disagree": 0, "too_close_to_tell": 3}, "mean_difference": 0.0, "mean_absolute_difference_as_percent_of_the_mean_size": 0.0, "mean_absolute_difference_in_changes_between_members_as_percent_of_their_mean_size": null}, "RPBE against rev-vdW-DF2": {"on_each_member's_sign": {"agree": 3, "disagree": 0}, "on_each_pair's_order": {"agree": 0, "disagree": 0, "too_close_to_tell": 3}, "mean_difference": 0.0, "mean_absolute_difference_as_percent_of_the_mean_size": 0.0, "mean_absolute_difference_in_changes_between_members_as_percent_of_their_mean_size": null}}}, {"quantity": "the lowest temperature at which the precursor by itself goes on depositing if its carbon can also become graphite with no barrier, in K", "methods_and_checks": ["Our own mean-field simulations of thermal ALD on one face of the film, every 25 °C from 50 to 650 °C, with rate constants from plane-wave DFT: rev-vdW-DF2's structures and vibrations, and each functional's single points. Doses are 10 Pa of the precursor for 2 s and 100 Pa of each co-reactant for 10 s. optB88-vdW is close kin to rev-vdW-DF2, and RPBE has no dispersion, which can give a molecule a false barrier to landing. The model has only the film's own surface and buries free carbon only where a quantity says so, so it can miss the decomposition that ends a real window. It assumes that by-products never return, so that an uphill cycle can run, that a dose of Si or B limits itself, and that just one layer of a compound film can react in a cycle, and mixes freely. It also assumes that H and a co-reactant's own species don't crowd the precursor's, though in DFT's layers they do. Many windows rest on that, so a note gives rev-vdW-DF2's value with shared crowding where it differs. Each cycle has its own list of steps, whose choice can change a carbon-bearing precursor's growth hundreds of times, and decide whether there is any. A full layer can jam, since a step's products need their whole size in it, which can give a false lack of growth. Growth can be very sensitive to those sizes: making one residue 7% smaller cut one cycle's a hundredfold, and giving fragments that differ only in H their own sizes, in place of one, moved some onsets by over 200 K, in several functionals alike. Growth counts as the film's where it's near its composition, the precursor doesn't go on depositing with its residues, and no one foreign solid stays favoured, with over one atom a nm² of its foreign elements on the face, through all the doses (in unlimited growth, the precursor's) of the last cycle, or of most of the last ones where they swing. One usually is after some dose, so a real film may be impure. Growth doesn't count as self-limited where a longer dose of the precursor, or of a co-reactant with Al or Zn, was found to raise the deposit steeply, to several layers. All four functionals put every checked deposition from a halide, a carbonyl or RuO4 too far uphill, by about half of its enthalpy's mean size, so a lack of growth, or etching, may be false even where they agree. This model missed our pass mark against published processes (70% of each outcome right, and temperatures within 50 K, better than guessing their median and 75% in order). So did an earlier version, whose cases guided its changes. It ran at its own doses, on flat faces, and is fitted to no case, but wasn't built blind to any. Growth counted, self-limited or not, at any temperature that the paper tried, unless one foreign solid stayed favoured. The figures are rev-vdW-DF2's. Its new cases are too few for a pass. Of 6 processes that grew the metal, it grew it in 3, but all of those are just old cases with one more dose. In 6 that grew an oxide or a nitride, it grew no metal, but nothing else either. For 7 precursors, its temperatures of decomposition were a mean 219 K from the published ones (42% of the absolute temperature; +162 K with its sign), or 120 K (23%; +40 K) if their carbon can become graphite, against 85 K for guessing their median. Many of the published ones are only upper bounds, and one is disputed. On the old cases, which are no test of the changes, it grew the metal in 19 of the 24 that did (RPBE in 4, and rev-vdW-DF2 in 2 if every adsorbate crowds every other), and wrongly in 3 of the 11 that didn't. It was off by 78 K (16%; +58 K) in 18 lowest reported temperatures of growth, against 47 K for guessing, and by 267 K (50%; +255 K) in 8 of decomposition, or 126 K (24%; +37 K) with graphite, against 86 K. Temperatures outside 50 to 650 °C count as those ends, and without graphite 9 of the 15 precursors didn't decompose below 650 °C. Most of the processes that grew the metal burn the ligands of Ru, Rh or Ir, and none confirms the model's growth from a chloride, or of a silicide or an aluminide. The model also missed our pass mark on published processes for Co, Cu, Ni, Pt, W and four nitrides, with no silicide or aluminide among them. They were listed beforehand, but the model was then changed after runs on closely related cycles, and a few weren't calculated. In rev-vdW-DF2 it grew the metal in 13 of 15 that did (7 if every adsorbate crowds every other, and 4 in RPBE), though two of those were only a Cu precursor's own decomposition. The count stayed at 13 until more of nitrogen's steps were added, which made it 14, but that came after these results had been seen, so the gain is no test. It grew the metal in just 2 of 12 more that had been set aside as poorer tests. It grew a conducting nitride in 2 of 10 that did, and only from 450 °C. Of 28 that gave an oxide, another nitride or nothing, it wrongly grew the conductor in 11 (4 with that crowding), and nothing in 14. With O₂ or O₃ as the only co-reactant, all 12 processes of Co, Cu, Ni and W really gave oxides, but it gave the metal in 7. It was off by a mean 122 K (23% of the absolute temperature; +89 K with its sign) in 11 lowest reported temperatures of growth, most of all on the nitrides, against 79 K for guessing their median. In 11 temperatures of decomposition, many only bounds and none on Cu or Ni, it was off by 264 K (51%; +264 K), or 135 K (26%; +84 K) with graphite, against 66 K. Those figures count as 650 °C the 2 that didn't grow below that, and the 7 that didn't decompose (1 with graphite)."], "members": [{"member": "Ru(0001)", "note": "With shared crowding, 573 K. The precursor's carbon has no sink in the model's main runs, so any that stays shuts the face, and limits the growth by assumption. A lack of deposition by the precursor alone, or a window's upper end, is therefore no sign that it's stable. In the other limit, if its carbon can also become graphite with no barrier, which may be too easy, the precursor alone first goes on depositing at 275 °C in rev-vdW-DF2. Only bare C atoms and chains become graphite, so any other fragments can jam the face, and delay that by over 100 K.", "rev-vdW-DF2": 548.0, "r²SCAN+rVV10": 548.0, "optB88-vdW": 548.0, "RPBE": 473.0}, {"member": "Ru(10-11)", "note": "As the precursor lands, a ligand already lets go of much of its hold on the metal, so its binding includes that, and its first barriers aren't those of the whole molecule. Whether a search finds such a form is partly chance, and can make similar precursors' binding differ by over 2 eV. The precursor's carbon has no sink in the model's main runs, so any that stays shuts the face, and limits the growth by assumption. A lack of deposition by the precursor alone, or a window's upper end, is therefore no sign that it's stable. In the other limit, if its carbon can also become graphite with no barrier, which may be too easy, the precursor alone first goes on depositing at 275 °C in rev-vdW-DF2. Only bare C atoms and chains become graphite, so any other fragments can jam the face, and delay that by over 100 K. Near or below the simulated amounts of O*, DFT's layers rebuild the face or react, so their saturation is unsure, and a real face may go on reacting.", "rev-vdW-DF2": 548.0, "r²SCAN+rVV10": 548.0, "optB88-vdW": 573.0, "RPBE": 473.0}, {"member": "Ru(10-15)", "note": "With shared crowding, 448 K. In the model all sites are alike, and each fragment and top has the best place that was found, so on this face every site can act as the step's edge, and the terraces have no paths of their own. As the precursor lands, a ligand already lets go of much of its hold on the metal, so its binding includes that, and its first barriers aren't those of the whole molecule. Whether a search finds such a form is partly chance, and can make similar precursors' binding differ by over 2 eV. The precursor's carbon has no sink in the model's main runs, so any that stays shuts the face, and limits the growth by assumption. A lack of deposition by the precursor alone, or a window's upper end, is therefore no sign that it's stable. In the other limit, if its carbon can also become graphite with no barrier, which may be too easy, the precursor alone first goes on depositing at 200 °C in rev-vdW-DF2. Only bare C atoms and chains become graphite, so any other fragments can jam the face, and delay that by over 100 K.", "rev-vdW-DF2": 473.0, "r²SCAN+rVV10": 498.0, "optB88-vdW": 473.0, "RPBE": 473.0}], "agreement": {"margin": 25.0, "all methods but RPBE": {"on_each_member's_sign": {"agree": 3, "disagree": 0}, "on_each_pair's_order": {"agree": 2, "disagree": 0, "too_close_to_tell": 1}}, "all methods": {"on_each_member's_sign": {"agree": 3, "disagree": 0}, "on_each_pair's_order": {"agree": 0, "disagree": 0, "too_close_to_tell": 3}}, "r²SCAN+rVV10 against rev-vdW-DF2": {"on_each_member's_sign": {"agree": 3, "disagree": 0}, "on_each_pair's_order": {"agree": 2, "disagree": 0, "too_close_to_tell": 1}, "mean_difference": 8.33, "mean_absolute_difference_as_percent_of_the_mean_size": 1.6, "mean_absolute_difference_in_changes_between_members_as_percent_of_their_mean_size": 33.3}, "optB88-vdW against rev-vdW-DF2": {"on_each_member's_sign": {"agree": 3, "disagree": 0}, "on_each_pair's_order": {"agree": 2, "disagree": 0, "too_close_to_tell": 1}, "mean_difference": 8.33, "mean_absolute_difference_as_percent_of_the_mean_size": 1.6, "mean_absolute_difference_in_changes_between_members_as_percent_of_their_mean_size": 33.3}, "RPBE against rev-vdW-DF2": {"on_each_member's_sign": {"agree": 3, "disagree": 0}, "on_each_pair's_order": {"agree": 0, "disagree": 0, "too_close_to_tell": 3}, "mean_difference": -50.0, "mean_absolute_difference_as_percent_of_the_mean_size": 9.6, "mean_absolute_difference_in_changes_between_members_as_percent_of_their_mean_size": 100.0}}}, {"quantity": "the width of the film's window of self-limited growth up to 400 °C, in K (25 for each temperature in it)", "methods_and_checks": ["Our own mean-field simulations of thermal ALD on one face of the film, every 25 °C from 50 to 650 °C, with rate constants from plane-wave DFT: rev-vdW-DF2's structures and vibrations, and each functional's single points. Doses are 10 Pa of the precursor for 2 s and 100 Pa of each co-reactant for 10 s. optB88-vdW is close kin to rev-vdW-DF2, and RPBE has no dispersion, which can give a molecule a false barrier to landing. The model has only the film's own surface and buries free carbon only where a quantity says so, so it can miss the decomposition that ends a real window. It assumes that by-products never return, so that an uphill cycle can run, that a dose of Si or B limits itself, and that just one layer of a compound film can react in a cycle, and mixes freely. It also assumes that H and a co-reactant's own species don't crowd the precursor's, though in DFT's layers they do. Many windows rest on that, so a note gives rev-vdW-DF2's value with shared crowding where it differs. Each cycle has its own list of steps, whose choice can change a carbon-bearing precursor's growth hundreds of times, and decide whether there is any. A full layer can jam, since a step's products need their whole size in it, which can give a false lack of growth. Growth can be very sensitive to those sizes: making one residue 7% smaller cut one cycle's a hundredfold, and giving fragments that differ only in H their own sizes, in place of one, moved some onsets by over 200 K, in several functionals alike. Growth counts as the film's where it's near its composition, the precursor doesn't go on depositing with its residues, and no one foreign solid stays favoured, with over one atom a nm² of its foreign elements on the face, through all the doses (in unlimited growth, the precursor's) of the last cycle, or of most of the last ones where they swing. One usually is after some dose, so a real film may be impure. Growth doesn't count as self-limited where a longer dose of the precursor, or of a co-reactant with Al or Zn, was found to raise the deposit steeply, to several layers. All four functionals put every checked deposition from a halide, a carbonyl or RuO4 too far uphill, by about half of its enthalpy's mean size, so a lack of growth, or etching, may be false even where they agree. This model missed our pass mark against published processes (70% of each outcome right, and temperatures within 50 K, better than guessing their median and 75% in order). So did an earlier version, whose cases guided its changes. It ran at its own doses, on flat faces, and is fitted to no case, but wasn't built blind to any. Growth counted, self-limited or not, at any temperature that the paper tried, unless one foreign solid stayed favoured. The figures are rev-vdW-DF2's. Its new cases are too few for a pass. Of 6 processes that grew the metal, it grew it in 3, but all of those are just old cases with one more dose. In 6 that grew an oxide or a nitride, it grew no metal, but nothing else either. For 7 precursors, its temperatures of decomposition were a mean 219 K from the published ones (42% of the absolute temperature; +162 K with its sign), or 120 K (23%; +40 K) if their carbon can become graphite, against 85 K for guessing their median. Many of the published ones are only upper bounds, and one is disputed. On the old cases, which are no test of the changes, it grew the metal in 19 of the 24 that did (RPBE in 4, and rev-vdW-DF2 in 2 if every adsorbate crowds every other), and wrongly in 3 of the 11 that didn't. It was off by 78 K (16%; +58 K) in 18 lowest reported temperatures of growth, against 47 K for guessing, and by 267 K (50%; +255 K) in 8 of decomposition, or 126 K (24%; +37 K) with graphite, against 86 K. Temperatures outside 50 to 650 °C count as those ends, and without graphite 9 of the 15 precursors didn't decompose below 650 °C. Most of the processes that grew the metal burn the ligands of Ru, Rh or Ir, and none confirms the model's growth from a chloride, or of a silicide or an aluminide. The model also missed our pass mark on published processes for Co, Cu, Ni, Pt, W and four nitrides, with no silicide or aluminide among them. They were listed beforehand, but the model was then changed after runs on closely related cycles, and a few weren't calculated. In rev-vdW-DF2 it grew the metal in 13 of 15 that did (7 if every adsorbate crowds every other, and 4 in RPBE), though two of those were only a Cu precursor's own decomposition. The count stayed at 13 until more of nitrogen's steps were added, which made it 14, but that came after these results had been seen, so the gain is no test. It grew the metal in just 2 of 12 more that had been set aside as poorer tests. It grew a conducting nitride in 2 of 10 that did, and only from 450 °C. Of 28 that gave an oxide, another nitride or nothing, it wrongly grew the conductor in 11 (4 with that crowding), and nothing in 14. With O₂ or O₃ as the only co-reactant, all 12 processes of Co, Cu, Ni and W really gave oxides, but it gave the metal in 7. It was off by a mean 122 K (23% of the absolute temperature; +89 K with its sign) in 11 lowest reported temperatures of growth, most of all on the nitrides, against 79 K for guessing their median. In 11 temperatures of decomposition, many only bounds and none on Cu or Ni, it was off by 264 K (51%; +264 K), or 135 K (26%; +84 K) with graphite, against 66 K. Those figures count as 650 °C the 2 that didn't grow below that, and the 7 that didn't decompose (1 with graphite)."], "members": [{"member": "Ru(0001)", "note": "With shared crowding, 0 K. The precursor's own deposition leaves 100 K of rev-vdW-DF2's window if its carbon can also become graphite with no barrier. At 300 °C rev-vdW-DF2 favours solid C after Ru(dmbd)(CO)3, by 0.78 eV an atom; and RuO2 after O2, by 0.68 eV an atom. The model keeps such atoms on top, for another dose to remove, so a real film may be less pure, or that solid. The precursor's carbon has no sink in the model's main runs, so any that stays shuts the face, and limits the growth by assumption. A lack of deposition by the precursor alone, or a window's upper end, is therefore no sign that it's stable. In the other limit, if its carbon can also become graphite with no barrier, which may be too easy, the precursor alone first goes on depositing at 275 °C in rev-vdW-DF2. Only bare C atoms and chains become graphite, so any other fragments can jam the face, and delay that by over 100 K. RuO2 leaves as fast as its vapour pressure in the model allows at 500 °C in RPBE. That rate is an upper bound, and the pressure can be several powers of ten off, so any etching, onset or end of growth there is unsure.", "rev-vdW-DF2": 250.0, "r²SCAN+rVV10": 225.0, "optB88-vdW": 225.0, "RPBE": 250.0}, {"member": "Ru(10-11)", "note": "With shared crowding, 50 K. The precursor's own deposition leaves 225 K of rev-vdW-DF2's window if its carbon can also become graphite with no barrier. At 225 °C rev-vdW-DF2 favours solid C after Ru(dmbd)(CO)3, by 0.75 eV an atom; and RuO2 after O2, by 0.74 eV an atom. The model keeps such atoms on top, for another dose to remove, so a real film may be less pure, or that solid. As the precursor lands, a ligand already lets go of much of its hold on the metal, so its binding includes that, and its first barriers aren't those of the whole molecule. Whether a search finds such a form is partly chance, and can make similar precursors' binding differ by over 2 eV. The precursor's carbon has no sink in the model's main runs, so any that stays shuts the face, and limits the growth by assumption. A lack of deposition by the precursor alone, or a window's upper end, is therefore no sign that it's stable. In the other limit, if its carbon can also become graphite with no barrier, which may be too easy, the precursor alone first goes on depositing at 275 °C in rev-vdW-DF2. Only bare C atoms and chains become graphite, so any other fragments can jam the face, and delay that by over 100 K. RuO3 leaves as fast as its vapour pressure in the model allows at 625 to 650 °C in r²SCAN+rVV10. That rate is an upper bound, and the pressure can be several powers of ten off, so any etching, onset or end of growth there is unsure. At 150 to 200 °C in rev-vdW-DF2; 175 to 225 °C in r²SCAN+rVV10; 75 and 150 to 225 °C in optB88-vdW; 100 °C in RPBE the cycles don't settle, but swing, and their mean is given. Such swings need the model's uniform layer, and may not be real. Near or below the simulated amounts of O*, DFT's layers rebuild the face or react, so their saturation is unsure, and a real face may go on reacting.", "rev-vdW-DF2": 375.0, "r²SCAN+rVV10": 350.0, "optB88-vdW": 350.0, "RPBE": 350.0}, {"member": "Ru(10-15)", "note": "With shared crowding, 175 K. The precursor's own deposition leaves 75 K of rev-vdW-DF2's window if its carbon can also become graphite with no barrier. At 275 °C rev-vdW-DF2 favours solid C after Ru(dmbd)(CO)3, by 0.85 eV an atom; and RuO2 after O2, by 0.70 eV an atom. The model keeps such atoms on top, for another dose to remove, so a real film may be less pure, or that solid. In the model all sites are alike, and each fragment and top has the best place that was found, so on this face every site can act as the step's edge, and the terraces have no paths of their own. As the precursor lands, a ligand already lets go of much of its hold on the metal, so its binding includes that, and its first barriers aren't those of the whole molecule. Whether a search finds such a form is partly chance, and can make similar precursors' binding differ by over 2 eV. The precursor's carbon has no sink in the model's main runs, so any that stays shuts the face, and limits the growth by assumption. A lack of deposition by the precursor alone, or a window's upper end, is therefore no sign that it's stable. In the other limit, if its carbon can also become graphite with no barrier, which may be too easy, the precursor alone first goes on depositing at 200 °C in rev-vdW-DF2. Only bare C atoms and chains become graphite, so any other fragments can jam the face, and delay that by over 100 K. RuO2 or RuO3 leaves as fast as its vapour pressure in the model allows at 550 to 650 °C in rev-vdW-DF2; 600 to 650 °C in r²SCAN+rVV10; 525 to 650 °C in optB88-vdW; 400 to 575 °C in RPBE. That rate is an upper bound, and the pressure can be several powers of ten off, so any etching, onset or end of growth there is unsure. At 150 °C in rev-vdW-DF2; 175 °C in optB88-vdW the cycles don't settle, but swing, and their mean is given. Such swings need the model's uniform layer, and may not be real. Up to 400 °C the film is etched as RuO4 in only some functionals (275 to 400 °C in RPBE), so that may be their error.", "rev-vdW-DF2": 300.0, "r²SCAN+rVV10": 300.0, "optB88-vdW": 275.0, "RPBE": 225.0}], "agreement": {"margin": 25.0, "all methods but RPBE": {"on_each_member's_sign": {"agree": 3, "disagree": 0}, "on_each_pair's_order": {"agree": 3, "disagree": 0}}, "all methods": {"on_each_member's_sign": {"agree": 3, "disagree": 0}, "on_each_pair's_order": {"agree": 2, "disagree": 0, "too_close_to_tell": 1}}, "r²SCAN+rVV10 against rev-vdW-DF2": {"on_each_member's_sign": {"agree": 3, "disagree": 0}, "on_each_pair's_order": {"agree": 3, "disagree": 0}, "mean_difference": -16.7, "mean_absolute_difference_as_percent_of_the_mean_size": 5.4, "mean_absolute_difference_in_changes_between_members_as_percent_of_their_mean_size": 20.0}, "optB88-vdW against rev-vdW-DF2": {"on_each_member's_sign": {"agree": 3, "disagree": 0}, "on_each_pair's_order": {"agree": 3, "disagree": 0}, "mean_difference": -25.0, "mean_absolute_difference_as_percent_of_the_mean_size": 8.1, "mean_absolute_difference_in_changes_between_members_as_percent_of_their_mean_size": 0.0}, "RPBE against rev-vdW-DF2": {"on_each_member's_sign": {"agree": 3, "disagree": 0}, "on_each_pair's_order": {"agree": 2, "disagree": 0, "too_close_to_tell": 1}, "mean_difference": -33.3, "mean_absolute_difference_as_percent_of_the_mean_size": 10.8, "mean_absolute_difference_in_changes_between_members_as_percent_of_their_mean_size": 60.0}}}]}